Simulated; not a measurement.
{"series": "Adsorption of OHx on amorphous Ta₂O₅ with 4.7 OH per nm²", "what_changes": "the number of H", "about": "These values are gathered from the members' own records, and the series may have further members that aren't given here. A pair of members is compared in the methods that have both. The methods disagree on it if two put it in opposite orders, each by more than any stated margin, and it's otherwise too close to tell if one is within that margin. Signs are counted likewise. A percentage is null where the mean size is within the margin. Agreement between methods doesn't show that they're right.", "quantities": [{"quantity": "adsorption energy, in eV", "methods_and_checks": ["Plane-wave PAW DFT, with one adsorbate in a periodic slab's cell. A learned potential proposed the poses, r²SCAN+rVV10 relaxed the best, and the other functionals took its lowest structure, which they relaxed again on metals and left as it was elsewhere, so another form may be lower in them. Each value is for the lowest structure found in which the adsorbate stays whole, counted from the clean slab and the free adsorbate, and is negative for binding. A member that reacted in every start, or in effect in its lowest structure, is missing. Reactions weren't searched for and no barrier was calculated, so a member with no remark on a lower product may be only metastable too. Members can also differ in their cell, as each one's coverage shows, and unlike surfaces in their slab's thickness and in how fully they're ended."], "members": [{"member": "O", "note": "0.8 per nm²; O bonded to the surface's Ta at 1.94 Å, with 1 O–H bond of the slab opened, reaching below the outermost atoms; counted from a metastable form of the clean slab; its class is unchecked against measurements", "r²SCAN+rVV10": -2.19, "rev-vdW-DF2": -2.55, "RPBE-D3": -2.19, "HSE06-D3": -2.0, "ωB97M-V": -2.01}, {"member": "OH", "note": "0.8 per nm²; O bonded to the surface's Ta at 1.91 Å; counted from a metastable form of the clean slab; the search also met a lower product of a reaction, at -1.31 eV in r²SCAN+rVV10; its class is unchecked against measurements", "r²SCAN+rVV10": -1.27, "rev-vdW-DF2": -1.45, "RPBE-D3": -1.31, "HSE06-D3": -1.0, "ωB97M-V": -0.97}, {"member": "H2O", "note": "0.8 per nm²; O bonded to the surface's Ta at 2.28 Å, reaching below the outermost atoms; counted from a metastable form of the clean slab; its class is unchecked against measurements", "r²SCAN+rVV10": -0.82, "rev-vdW-DF2": -0.7, "RPBE-D3": -0.65, "HSE06-D3": -0.71, "ωB97M-V": -0.81}], "agreement": {"margin": 0.05, "all methods": {"on_each_member's_sign": {"agree": 3, "disagree": 0}, "on_each_pair's_order": {"agree": 3, "disagree": 0}}, "rev-vdW-DF2 against r²SCAN+rVV10": {"on_each_member's_sign": {"agree": 3, "disagree": 0}, "on_each_pair's_order": {"agree": 3, "disagree": 0}, "mean_difference": -0.14, "mean_absolute_difference_as_percent_of_the_mean_size": 15.4, "mean_absolute_difference_in_changes_between_members_as_percent_of_their_mean_size": 35.0}, "RPBE-D3 against r²SCAN+rVV10": {"on_each_member's_sign": {"agree": 3, "disagree": 0}, "on_each_pair's_order": {"agree": 3, "disagree": 0}, "mean_difference": 0.0433, "mean_absolute_difference_as_percent_of_the_mean_size": 4.9, "mean_absolute_difference_in_changes_between_members_as_percent_of_their_mean_size": 15.3}, "HSE06-D3 against r²SCAN+rVV10": {"on_each_member's_sign": {"agree": 3, "disagree": 0}, "on_each_pair's_order": {"agree": 3, "disagree": 0}, "mean_difference": 0.19, "mean_absolute_difference_as_percent_of_the_mean_size": 13.3, "mean_absolute_difference_in_changes_between_members_as_percent_of_their_mean_size": 11.7}, "ωB97M-V against r²SCAN+rVV10": {"on_each_member's_sign": {"agree": 3, "disagree": 0}, "on_each_pair's_order": {"agree": 3, "disagree": 0}, "mean_difference": 0.163, "mean_absolute_difference_as_percent_of_the_mean_size": 11.4, "mean_absolute_difference_in_changes_between_members_as_percent_of_their_mean_size": 21.2}}}]}